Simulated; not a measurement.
{"series": "Ordered monolayers: R = biphenyl-4-yl; bare W(110); 3.54 molecules per nm²", "what_changes": "the head", "about": "These values are gathered from the members' own records, and the series may have further members that aren't given here. A pair of members is compared in the methods that have both. The methods disagree on it if two put it in opposite orders, each by more than any stated margin, and it's otherwise too close to tell if one is within that margin. Signs are counted likewise. A percentage is null where the mean size is within the margin. Agreement between methods doesn't show that they're right.", "quantities": [{"quantity": "the energy of the equation, per molecule, in eV", "methods_and_checks": ["Plane-wave PAW DFT in VASP 6.6.1, at 0 K with no vibrations. rev-vdW-DF2 relaxed the structures, and r²SCAN+rVV10, optB88-vdW and BEEF-vdW are single points on those. These calculations missed our marks against measured monolayers, as their changes of work function are off by 69 to 87%, mostly too negative, and their energies are unchecked. A second, harder search of 55 random layers found a packing over 0.1 eV lower for 3 of them, by up to 0.3 eV (16%). It moved their changes of work function, which depend strongly on the packing, by about 0.14 eV (12%) on average, and by up to 1.6 eV."], "members": [{"member": "R–COOH → RCOO* + ½ H₂", "note": "A carboxylate has bent over, and binds through its carbon too, with two single C–O bonds. Its dipole is unlike the upright form's.", "rev-vdW-DF2": -2.81, "r²SCAN+rVV10": -2.99, "optB88-vdW": -3.07, "BEEF-vdW": -2.05}, {"member": "R–PO(OH)₂ → RPO₃H* + ½ H₂", "rev-vdW-DF2": -3.33, "r²SCAN+rVV10": -3.56, "optB88-vdW": -3.7, "BEEF-vdW": -2.79}, {"member": "R–SH → RS* + ½ H₂", "rev-vdW-DF2": -3.18, "r²SCAN+rVV10": -3.38, "optB88-vdW": -3.34, "BEEF-vdW": -2.6}], "agreement": {"margin": 0.1, "all methods": {"on_each_member's_sign": {"agree": 3, "disagree": 0}, "on_each_pair's_order": {"agree": 3, "disagree": 0}}, "r²SCAN+rVV10 against rev-vdW-DF2": {"on_each_member's_sign": {"agree": 3, "disagree": 0}, "on_each_pair's_order": {"agree": 3, "disagree": 0}, "mean_difference": -0.203, "mean_absolute_difference_as_percent_of_the_mean_size": 6.5, "mean_absolute_difference_in_changes_between_members_as_percent_of_their_mean_size": 9.6}, "optB88-vdW against rev-vdW-DF2": {"on_each_member's_sign": {"agree": 3, "disagree": 0}, "on_each_pair's_order": {"agree": 3, "disagree": 0}, "mean_difference": -0.263, "mean_absolute_difference_as_percent_of_the_mean_size": 8.5, "mean_absolute_difference_in_changes_between_members_as_percent_of_their_mean_size": 40.4}, "BEEF-vdW against rev-vdW-DF2": {"on_each_member's_sign": {"agree": 3, "disagree": 0}, "on_each_pair's_order": {"agree": 3, "disagree": 0}, "mean_difference": 0.627, "mean_absolute_difference_as_percent_of_the_mean_size": 20.2, "mean_absolute_difference_in_changes_between_members_as_percent_of_their_mean_size": 42.3}}}, {"quantity": "the change of work function, in eV", "methods_and_checks": ["Plane-wave PAW DFT in VASP 6.6.1, at 0 K with no vibrations. rev-vdW-DF2 relaxed the structures, and r²SCAN+rVV10, optB88-vdW and BEEF-vdW are single points on those. These calculations missed our marks against measured monolayers, as their changes of work function are off by 69 to 87%, mostly too negative, and their energies are unchecked. A second, harder search of 55 random layers found a packing over 0.1 eV lower for 3 of them, by up to 0.3 eV (16%). It moved their changes of work function, which depend strongly on the packing, by about 0.14 eV (12%) on average, and by up to 1.6 eV."], "members": [{"member": "R–COOH → RCOO* + ½ H₂", "note": "A carboxylate has bent over, and binds through its carbon too, with two single C–O bonds. Its dipole is unlike the upright form's.", "rev-vdW-DF2": -0.93, "r²SCAN+rVV10": -1.03, "optB88-vdW": -0.87, "BEEF-vdW": -0.82}, {"member": "R–PO(OH)₂ → RPO₃H* + ½ H₂", "rev-vdW-DF2": -2.17, "r²SCAN+rVV10": -2.34, "optB88-vdW": -2.14, "BEEF-vdW": -2.1}, {"member": "R–SH → RS* + ½ H₂", "rev-vdW-DF2": -1.48, "r²SCAN+rVV10": -1.6, "optB88-vdW": -1.45, "BEEF-vdW": -1.38}], "agreement": {"margin": 0.3, "all methods": {"on_each_member's_sign": {"agree": 3, "disagree": 0}, "on_each_pair's_order": {"agree": 3, "disagree": 0}}, "r²SCAN+rVV10 against rev-vdW-DF2": {"on_each_member's_sign": {"agree": 3, "disagree": 0}, "on_each_pair's_order": {"agree": 3, "disagree": 0}, "mean_difference": -0.13, "mean_absolute_difference_as_percent_of_the_mean_size": 8.5, "mean_absolute_difference_in_changes_between_members_as_percent_of_their_mean_size": 5.6}, "optB88-vdW against rev-vdW-DF2": {"on_each_member's_sign": {"agree": 3, "disagree": 0}, "on_each_pair's_order": {"agree": 3, "disagree": 0}, "mean_difference": 0.04, "mean_absolute_difference_as_percent_of_the_mean_size": 2.6, "mean_absolute_difference_in_changes_between_members_as_percent_of_their_mean_size": 2.4}, "BEEF-vdW against rev-vdW-DF2": {"on_each_member's_sign": {"agree": 3, "disagree": 0}, "on_each_pair's_order": {"agree": 3, "disagree": 0}, "mean_difference": 0.0933, "mean_absolute_difference_as_percent_of_the_mean_size": 6.1, "mean_absolute_difference_in_changes_between_members_as_percent_of_their_mean_size": 3.2}}}]}